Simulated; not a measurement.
{"material": "I4/m CsAgO(110) on Fm-3m KH(110)", "family": "junctions of semiconductors and insulators", "design": {"substrate": "KH", "film": "CsAgO", "fit": 1}, "method": "One abrupt interface between two stoichiometric slabs in vacuum, at 0 K, with the film strained to the substrate. Indices are on the axes of each space group's standard setting. Each crystal was relaxed beforehand in r²SCAN+rVV10 in VASP. The learned potential PET-MAD ranked its faces and endings, and with D3 chose the arrangement, and but for magnetic metals and some other magnets set the film's thinning and inner displacements and each slab's far face, which DFT holds as they are. r²SCAN+rVV10 in our DFT code (PAW, 480 eV, dipole correction) relaxed up to 6 Å on each side of the interface, and the same atoms of each slab alone, for up to three pairs of endings. The values are those of the pair with the highest work of separation less the cost of its two cuts, which is the potential's less what the bare slabs gain in DFT. Band edges are those of the unstrained bulk crystals in HSE06, plus any spin–orbit shift from r²SCAN in VASP, lined up by the atoms' potentials in each slab's middle, and followed to the interface along any field there.", "check_against_measurements": {"summary": "The valence offsets were compared with published measurements on 103 pairs, whatever face was measured, and the conduction offsets on 40, many of them derived from measured gaps. They were 0.91 and 0.93 eV off (root mean square). Half of the valence offsets were within 0.38 eV, but 19 missed by over 1 eV, and the worst by 3.9 eV. Sorted afterwards, those with a face that is said to be made neutral by a partly filled plane, or with a warning of a field, did no better than predicting no change, and those with a gap of over 6 eV were about 1.2 eV off. The work and the dipole are unchecked. About a fifth of the library was added after this comparison: most of its magnets, ordered alloys and semimetals, every crystal of over 24 atoms, and those with Pr, Nd or a noble gas.", "properties": {"valence offset": {"bar": "missed, with a mean error in a change of 0.92 eV, against a bar of 0.35 and 1.76 for predicting no change", "least_change_taken_as_resolved": "0.95 eV"}, "conduction offset": {"bar": "missed, with a mean error in a change of 0.70 eV, against a bar of 0.35 and 1.42 for predicting no change", "least_change_taken_as_resolved": "0.95 eV"}}}, "known_limit": "Our DFT code often warns that a k-mesh, which is shifted off Γ, lacks the crystal's symmetry. For 107 bulk crystals with that warning, the HSE06 gaps were within 0.1 eV of VASP's. Its effect on the slabs is untested.", "warnings": ["Nothing tests how far the two crystals would react in time, or whether this interface could be grown. Other faces, endings or oxygen contents can give very different values."], "substrate": {"formula": "KH", "space_group": "Fm-3m", "lattice_lengths_A": [5.623, 5.623, 5.623], "face": "(110)", "cells_in_the_ending": 1, "outer_planes_before_relaxing": "KH, KH at 2.0 Å", "on_the_relaxed_bare_face": "each element's outermost atom lies at a depth of 0.0 Å for K and 0.1 Å for H", "hse06_gap_eV": 4.51, "r2scan_rvv10_gap_without_spin_orbit_coupling_eV": 3.82, "spin_orbit_coupling_included": false, "bare_ionisation_energy_eV": 4.4, "bare_electron_affinity_eV": -0.11}, "film": {"formula": "CsAgO", "space_group": "I4/m", "lattice_lengths_A": [10.12, 10.12, 6.149], "face": "(110)", "cells_in_the_ending": 1, "outer_planes_before_relaxing": "Cs₂AgO₂, Ag₂ at 2.2 Å", "on_the_relaxed_bare_face": "each element's outermost atom lies at a depth of 0.0 Å for Cs, 0.3 Å for Ag and 0.3 Å for O", "note": "The lattice lengths are the unstrained crystal's, and the bare levels the strained film's.", "hse06_gap_eV": 2.73, "r2scan_rvv10_gap_without_spin_orbit_coupling_eV": 1.8, "spin_orbit_coupling_included": true, "bare_ionisation_energy_eV": 3.83, "bare_electron_affinity_eV": 1.1}, "fit": "3 cells of CsAgO(110) on 6 of KH(110), with [1-1-1] along [1-10], in 134.2 Å² and 228 atoms; the film is strained by +2.8% and −1.2% in the plane and −0.4% along its normal", "values": {"valence_offset_eV": 0.3, "conduction_offset_eV": -1.47, "work_of_separation_J_per_m2": 0.5, "shortest_distance_across_A": 2.69, "interface_dipole_eV": -0.27, "alignment": "straddling (type I), with the lower conduction edge in CsAgO and the higher valence edge in CsAgO"}, "standard_errors": {}, "definitions": {"valence_offset_eV": "The film's valence edge less the substrate's.", "conduction_offset_eV": "The film's conduction edge less the substrate's.", "work_of_separation_J_per_m2": "The energy to part the interface into two relaxed slabs, with the film still strained.", "shortest_distance_across_A": "The shortest distance between an atom of the substrate and one of the film.", "interface_dipole_eV": "How far joining raises the film's levels against the substrate's, from where a common vacuum level puts them."}, "search": ["the learned potential PET-MAD, with D3's dispersion, relaxed 32 placings, and has a work of separation of 0.54 J/m² for this one", "KH ends, before relaxing and in one cell of its face, in KH, KH at 2.0 Å", "CsAgO ends, before relaxing and in one cell of its face, in Cs₂AgO₂, Ag₂ at 2.2 Å"], "other_endings": [], "bonding": "shortest distance across 2.69 Å (O–K, the film's atom first); contacts within 1.17 times their covalent radii and 0.7 Å of both atoms' shortest: O–K 4.5 per nm² at 2.69–2.78 Å, Cs–H 4.5 per nm² at 2.89–3.08 Å, Ag–K 3.0 per nm² at 3.09–3.32 Å", "structure": {"cell_A": [[7.953, 0.0, 0.0], [0.0, 16.87, 0.0], [0.0, 0.0, 53.76]], "symbols": "K H K H K H K H K H K H K H K H K H K H K H K H K H K H K H K H K H K H K H K H K H K H K H K H K H K H K H K H K H K H K H K H K H K H K H K H K H K H K H K H K H K H K H K H K H K H K H K H K H K H K H K H K H K H K H K H K H K H K H K H Cs Cs O Ag O Ag Ag O Ag O Cs Cs Cs Cs O Ag O Ag Ag O Ag O Cs Cs Cs Cs O Ag O Ag Ag O Ag O Cs Cs Cs Cs O Ag O Ag Ag O Ag O Cs Cs Cs Cs O Ag O Ag Ag O Ag O Cs Cs Cs Cs O Ag O Ag Ag O Ag O Cs Cs Cs Cs O Ag O Ag Ag O Ag O Cs Cs Cs Cs O Ag O Ag Ag O Ag O Cs Cs Cs Cs O Ag O Ag Ag O Ag O Cs Cs", "substrate_atoms": 120, "positions_from_the_learned_potential_A": [[1.99, 2.81, 7.29], [1.99, 0.0, 7.43], [0.01, 0.01, 9.25], [7.95, 2.81, 9.16], [1.97, 2.81, 11.23], [1.99, 16.87, 11.29], [3.98, 0.0, 13.22], [0.0, 2.81, 13.22], [1.99, 2.81, 15.21], [1.99, 0.0, 15.21], [0.0, 0.0, 17.19], [3.98, 2.81, 17.19], [1.99, 2.81, 19.18], [1.99, 0.0, 19.18], [0.08, 16.86, 21.15], [7.95, 2.8, 21.09], [1.99, 2.82, 23.07], [2.19, 16.84, 23.1], [0.46, 0.24, 25.06], [0.02, 3.03, 24.88], [1.99, 8.44, 7.29], [1.99, 5.62, 7.43], [0.01, 5.63, 9.25], [7.95, 8.44, 9.16], [1.97, 8.43, 11.23], [1.99, 5.62, 11.29], [3.98, 5.62, 13.22], [0.0, 8.44, 13.22], [1.99, 8.44, 15.21], [1.99, 5.62, 15.21], [0.0, 5.62, 17.19], [3.98, 8.44, 17.19], [1.99, 8.44, 19.18], [1.99, 5.62, 19.18], [7.86, 5.62, 21.19], [7.88, 8.44, 21.13], [1.89, 8.42, 23.14], [1.78, 5.66, 23.12], [7.46, 5.77, 25.13], [7.8, 8.44, 24.95], [1.99, 14.06, 7.29], [1.99, 11.25, 7.43], [0.01, 11.25, 9.25], [7.95, 14.06, 9.16], [1.97, 14.06, 11.23], [1.99, 11.25, 11.29], [3.98, 11.25, 13.22], [0.0, 14.06, 13.22], [1.99, 14.06, 15.21], [1.99, 11.25, 15.21], [0.0, 11.25, 17.19], [3.98, 14.06, 17.19], [1.99, 14.06, 19.18], [1.99, 11.25, 19.18], [0.0, 11.24, 21.18], [0.05, 14.04, 21.11], [2.1, 14.08, 23.14], [1.99, 11.25, 23.13], [0.09, 11.16, 25.1], [0.23, 14.11, 25.08], [5.97, 2.81, 7.29], [5.97, 0.0, 7.43], [3.99, 0.01, 9.25], [3.97, 2.81, 9.16], [5.95, 2.81, 11.23], [5.96, 16.87, 11.29], [7.95, 0.0, 13.22], [3.98, 2.81, 13.22], [5.96, 2.81, 15.21], [5.96, 0.0, 15.21], [3.98, 0.0, 17.19], [7.95, 2.81, 17.19], [5.96, 2.81, 19.18], [5.96, 0.0, 19.18], [4.08, 0.01, 21.18], [3.98, 2.83, 21.09], [5.96, 2.81, 23.14], [6.22, 0.0, 23.14], [4.49, 16.74, 25.14], [3.95, 2.6, 24.89], [5.97, 8.44, 7.29], [5.97, 5.62, 7.43], [3.99, 5.63, 9.25], [3.97, 8.44, 9.16], [5.95, 8.43, 11.23], [5.96, 5.62, 11.29], [7.95, 5.62, 13.22], [3.98, 8.44, 13.22], [5.96, 8.44, 15.21], [5.96, 5.62, 15.21], [3.98, 5.62, 17.19], [7.95, 8.44, 17.19], [5.96, 8.44, 19.18], [5.96, 5.62, 19.18], [3.89, 5.64, 21.15], [3.92, 8.46, 21.11], [5.8, 8.44, 23.15], [5.71, 5.63, 23.14], [3.54, 5.39, 25.05], [3.77, 8.4, 25.08], [5.97, 14.06, 7.29], [5.97, 11.25, 7.43], [3.99, 11.25, 9.25], [3.97, 14.06, 9.16], [5.95, 14.06, 11.23], [5.96, 11.25, 11.29], [7.95, 11.25, 13.22], [3.98, 14.06, 13.22], [5.96, 14.06, 15.21], [5.96, 11.25, 15.21], [3.98, 11.25, 17.19], [7.95, 14.06, 17.19], [5.96, 14.06, 19.18], [5.96, 11.25, 19.18], [3.98, 11.26, 21.18], [4.05, 14.06, 21.12], [6.15, 14.07, 23.15], [5.97, 11.25, 23.24], [3.91, 11.35, 25.1], [4.15, 14.08, 24.95], [5.49, 9.33, 46.47], [1.21, 7.56, 46.47], [6.58, 6.4, 46.13], [2.01, 11.26, 46.15], [0.1, 10.5, 46.12], [6.58, 6.42, 44.09], [0.12, 10.47, 44.08], [6.57, 6.43, 42.04], [4.68, 5.63, 42.03], [0.14, 10.45, 42.03], [5.36, 9.29, 41.93], [1.34, 7.58, 41.93], [6.69, 6.47, 39.11], [0.01, 10.39, 39.1], [5.23, 9.23, 39.01], [3.34, 8.43, 39.01], [1.46, 7.63, 38.99], [5.24, 9.23, 36.96], [1.46, 7.63, 36.95], [5.24, 9.24, 34.91], [3.35, 8.44, 34.9], [1.47, 7.64, 34.9], [6.69, 6.47, 34.8], [0.01, 10.4, 34.8], [5.36, 9.28, 31.98], [1.33, 7.58, 31.97], [6.6, 6.41, 31.84], [2.02, 11.24, 31.82], [0.12, 10.45, 31.81], [6.76, 6.32, 29.81], [0.04, 10.62, 29.78], [6.88, 6.18, 27.76], [4.91, 5.62, 27.8], [0.02, 10.82, 27.73], [5.65, 9.07, 27.48], [1.48, 7.8, 27.54], [2.84, 14.95, 46.47], [6.51, 13.19, 46.47], [3.93, 12.02, 46.13], [7.31, 0.02, 46.15], [5.41, 16.12, 46.12], [3.93, 12.04, 44.09], [5.42, 16.09, 44.08], [3.91, 12.05, 42.04], [2.03, 11.25, 42.03], [5.44, 16.07, 42.03], [2.71, 14.91, 41.93], [6.64, 13.21, 41.93], [4.04, 12.09, 39.11], [5.31, 16.01, 39.1], [2.58, 14.85, 39.01], [0.69, 14.05, 39.01], [6.76, 13.25, 38.99], [2.59, 14.85, 36.96], [6.76, 13.25, 36.95], [2.59, 14.86, 34.91], [0.7, 14.06, 34.9], [6.77, 13.26, 34.9], [4.04, 12.1, 34.8], [5.32, 16.02, 34.8], [2.71, 14.9, 31.98], [6.64, 13.2, 31.97], [3.91, 12.02, 31.82], [7.28, 16.86, 31.82], [5.39, 16.07, 31.84], [3.99, 11.87, 29.78], [5.22, 16.17, 29.81], [4.0, 11.7, 27.73], [2.01, 11.26, 27.79], [5.1, 16.33, 27.76], [2.56, 14.71, 27.56], [6.32, 13.43, 27.48], [0.18, 3.7, 46.47], [3.86, 1.94, 46.47], [1.27, 0.78, 46.13], [4.66, 5.64, 46.15], [2.76, 4.88, 46.12], [1.28, 0.79, 44.09], [2.77, 4.84, 44.08], [1.26, 0.8, 42.04], [7.33, 0.01, 42.03], [2.79, 4.82, 42.03], [0.06, 3.66, 41.93], [3.99, 1.96, 41.93], [1.39, 0.84, 39.11], [2.66, 4.76, 39.1], [7.88, 3.6, 39.01], [6.0, 2.8, 39.01], [4.11, 2.0, 38.99], [7.89, 3.6, 36.96], [4.11, 2.01, 36.95], [7.89, 3.62, 34.91], [6.0, 2.82, 34.9], [4.12, 2.01, 34.9], [1.39, 0.85, 34.8], [2.66, 4.77, 34.8], [0.06, 3.65, 31.98], [3.98, 1.95, 31.97], [1.23, 0.77, 31.79], [4.71, 5.62, 31.83], [2.81, 4.84, 31.79], [1.21, 0.62, 29.75], [2.83, 5.01, 29.75], [1.11, 0.53, 27.7], [7.07, 0.03, 27.81], [2.92, 5.12, 27.69], [0.29, 3.52, 27.78], [3.78, 2.13, 27.8]], "relaxed_positions_A": [[1.99, 2.81, 7.29], [1.99, 0.0, 7.43], [0.01, 0.01, 9.25], [7.95, 2.81, 9.16], [1.97, 2.81, 11.23], [1.99, 16.87, 11.29], [3.98, 0.0, 13.22], [0.0, 2.81, 13.22], [1.99, 2.81, 15.21], [1.99, 0.0, 15.21], [0.0, 0.0, 17.19], [3.98, 2.81, 17.19], [1.99, 2.81, 19.18], [1.99, 0.0, 19.18], [0.08, 16.86, 21.12], [7.95, 2.8, 21.13], [1.99, 2.81, 23.06], [2.22, 16.85, 23.14], [0.46, 0.25, 25.03], [0.01, 3.02, 24.93], [1.99, 8.44, 7.29], [1.99, 5.62, 7.43], [0.01, 5.63, 9.25], [7.95, 8.44, 9.16], [1.97, 8.43, 11.23], [1.99, 5.62, 11.29], [3.98, 5.62, 13.22], [0.0, 8.44, 13.22], [1.99, 8.44, 15.21], [1.99, 5.62, 15.21], [0.0, 5.62, 17.19], [3.98, 8.44, 17.19], [1.99, 8.44, 19.18], [1.99, 5.62, 19.18], [7.87, 5.62, 21.16], [7.88, 8.44, 21.17], [1.89, 8.42, 23.13], [1.76, 5.65, 23.15], [7.46, 5.77, 25.11], [7.79, 8.43, 25.0], [1.99, 14.06, 7.29], [1.99, 11.25, 7.43], [0.01, 11.25, 9.25], [7.95, 14.06, 9.16], [1.97, 14.06, 11.23], [1.99, 11.25, 11.29], [3.98, 11.25, 13.22], [0.0, 14.06, 13.22], [1.99, 14.06, 15.21], [1.99, 11.25, 15.21], [0.0, 11.25, 17.19], [3.98, 14.06, 17.19], [1.99, 14.06, 19.18], [1.99, 11.25, 19.18], [0.0, 11.24, 21.16], [0.06, 14.04, 21.15], [2.1, 14.08, 23.13], [2.0, 11.25, 23.15], [0.09, 11.14, 25.09], [0.25, 14.12, 25.15], [5.97, 2.81, 7.29], [5.97, 0.0, 7.43], [3.99, 0.01, 9.25], [3.97, 2.81, 9.16], [5.95, 2.81, 11.23], [5.96, 16.87, 11.29], [7.95, 0.0, 13.22], [3.98, 2.81, 13.22], [5.96, 2.81, 15.21], [5.96, 0.0, 15.21], [3.98, 0.0, 17.19], [7.95, 2.81, 17.19], [5.96, 2.81, 19.18], [5.96, 0.0, 19.18], [4.06, 0.01, 21.16], [3.98, 2.83, 21.13], [5.96, 2.81, 23.12], [6.23, 0.0, 23.17], [4.49, 16.74, 25.11], [3.95, 2.61, 24.93], [5.97, 8.44, 7.29], [5.97, 5.62, 7.43], [3.99, 5.63, 9.25], [3.97, 8.44, 9.16], [5.95, 8.43, 11.23], [5.96, 5.62, 11.29], [7.95, 5.62, 13.22], [3.98, 8.44, 13.22], [5.96, 8.44, 15.21], [5.96, 5.62, 15.21], [3.98, 5.62, 17.19], [7.95, 8.44, 17.19], [5.96, 8.44, 19.18], [5.96, 5.62, 19.18], [3.9, 5.64, 21.12], [3.92, 8.46, 21.16], [5.8, 8.44, 23.15], [5.7, 5.63, 23.17], [3.54, 5.38, 25.03], [3.75, 8.39, 25.15], [5.97, 14.06, 7.29], [5.97, 11.25, 7.43], [3.99, 11.25, 9.25], [3.97, 14.06, 9.16], [5.95, 14.06, 11.23], [5.96, 11.25, 11.29], [7.95, 11.25, 13.22], [3.98, 14.06, 13.22], [5.96, 14.06, 15.21], [5.96, 11.25, 15.21], [3.98, 11.25, 17.19], [7.95, 14.06, 17.19], [5.96, 14.06, 19.18], [5.96, 11.25, 19.18], [3.98, 11.26, 21.16], [4.05, 14.06, 21.17], [6.14, 14.07, 23.14], [5.97, 11.25, 23.28], [3.91, 11.36, 25.09], [4.16, 14.07, 25.0], [5.48, 9.33, 46.42], [1.2, 7.57, 46.42], [6.57, 6.4, 46.08], [2.01, 11.27, 46.11], [0.1, 10.5, 46.07], [6.57, 6.42, 44.04], [0.11, 10.47, 44.03], [6.56, 6.43, 41.99], [4.67, 5.63, 41.98], [0.14, 10.45, 41.98], [5.36, 9.29, 41.89], [1.33, 7.59, 41.88], [6.68, 6.47, 39.06], [0.0, 10.39, 39.05], [5.23, 9.23, 38.96], [3.34, 8.43, 38.96], [1.45, 7.63, 38.95], [5.24, 9.23, 36.91], [1.45, 7.63, 36.9], [5.23, 9.24, 34.87], [3.35, 8.44, 34.86], [1.46, 7.64, 34.85], [6.68, 6.48, 34.76], [0.01, 10.4, 34.75], [5.36, 9.28, 31.93], [1.33, 7.58, 31.93], [6.6, 6.4, 31.85], [2.02, 11.24, 31.83], [0.12, 10.46, 31.83], [6.74, 6.32, 29.81], [0.05, 10.62, 29.79], [6.87, 6.19, 27.77], [4.9, 5.61, 27.82], [0.02, 10.8, 27.75], [5.65, 9.08, 27.47], [1.47, 7.79, 27.52], [2.83, 14.95, 46.42], [6.5, 13.19, 46.42], [3.92, 12.03, 46.08], [7.31, 0.02, 46.11], [5.4, 16.13, 46.07], [3.92, 12.04, 44.04], [5.42, 16.09, 44.03], [3.91, 12.05, 41.99], [2.02, 11.26, 41.98], [5.44, 16.07, 41.98], [2.71, 14.91, 41.89], [6.64, 13.21, 41.88], [4.03, 12.09, 39.06], [5.31, 16.01, 39.05], [2.58, 14.85, 38.96], [0.69, 14.05, 38.96], [6.75, 13.25, 38.95], [2.58, 14.85, 36.91], [6.75, 13.26, 36.9], [2.58, 14.87, 34.87], [0.69, 14.07, 34.86], [6.76, 13.26, 34.85], [4.03, 12.1, 34.76], [5.31, 16.02, 34.75], [2.71, 14.9, 31.93], [6.63, 13.2, 31.93], [3.91, 12.02, 31.84], [7.28, 16.86, 31.83], [5.39, 16.08, 31.85], [3.97, 11.87, 29.79], [5.24, 16.18, 29.81], [4.0, 11.71, 27.75], [2.01, 11.25, 27.8], [5.11, 16.32, 27.77], [2.56, 14.71, 27.53], [6.32, 13.42, 27.47], [0.18, 3.71, 46.42], [3.85, 1.94, 46.42], [1.27, 0.78, 46.08], [4.66, 5.64, 46.11], [2.75, 4.88, 46.07], [1.27, 0.8, 44.04], [2.76, 4.85, 44.03], [1.26, 0.81, 41.99], [7.32, 0.01, 41.98], [2.79, 4.83, 41.98], [0.06, 3.67, 41.89], [3.99, 1.96, 41.88], [1.38, 0.85, 39.06], [2.65, 4.77, 39.05], [7.88, 3.61, 38.96], [5.99, 2.81, 38.96], [4.1, 2.01, 38.95], [7.89, 3.6, 36.91], [4.1, 2.01, 36.9], [7.89, 3.62, 34.87], [6.0, 2.82, 34.86], [4.11, 2.01, 34.85], [1.38, 0.85, 34.76], [2.66, 4.78, 34.75], [0.06, 3.66, 31.93], [3.98, 1.96, 31.93], [1.23, 0.76, 31.81], [4.71, 5.63, 31.83], [2.81, 4.85, 31.81], [1.2, 0.63, 29.77], [2.83, 5.0, 29.76], [1.12, 0.54, 27.72], [7.09, 0.02, 27.82], [2.9, 5.1, 27.72], [0.27, 3.52, 27.76], [3.78, 2.11, 27.77]], "largest_force_eV_per_A": 0.072}, "run_times": ["structure search with the learned potential PET-MAD and D3 (228 atoms): 255 s on 16 vCPUs (AMD EPYC).", "r²SCAN+rVV10 potentials and edges of a bulk crystal in our DFT code, 2 runs (2 to 12 atoms): 6 to 8 s each on 16 vCPUs (AMD EPYC, Intel Xeon).", "HSE06 band edges of a bulk crystal in our DFT code, 2 runs (2 to 12 atoms): 4 to 19 s each on 16 vCPUs (AMD EPYC).", "r²SCAN+rVV10 relaxation of a slab in our DFT code, 3 runs (108 to 228 atoms): 144 to 821 s each on 16 vCPUs (Intel Xeon).", "r²SCAN+rVV10 single point of a slab in our DFT code (228 atoms): 356 s on 60 vCPUs (Intel Xeon).", "r²SCAN+rVV10 single point of a slab in our DFT code, 2 runs (108 to 120 atoms): 47 to 146 s each on 16 vCPUs (AMD EPYC, Intel Xeon)."]}